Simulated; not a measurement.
{"property": "nucleation of a metal on a surface: a small cluster, flat against heaped", "metal": "Sb", "atoms": 2, "substrate": "Ir(111)", "series": ["Sb clusters on Ir(111), by the number of atoms", "Clusters of 2 atoms on Ir(111), by the metal", "Clusters of 2 Sb atoms, by the substrate"], "slab": "The slab was cut from the bulk crystal, and its lowest 32 atoms are held. Its cell has 64 atoms.", "method": "Plane-wave PAW DFT, with a dipole correction, a 3×3 k-mesh and 0.15 eV of Gaussian smearing, from which the energies are extrapolated to none. r²SCAN+rVV10 (cutoff 570 eV) chose the structures. RPBE (420 eV) and PBEsol (420 eV) relaxed those again wherever they give a value, with no wider search. Each of these has its own lattice constant. In the DFT code each final energy had a search for lower electronic states with collinear spins, which doesn't try every magnetic order. There is no spin–orbit, zero-point or thermal term, and no vibrations were calculated. The free atom is in each method's lowest state, which needn't be the real atom's.", "search": "The learned potentials PET-MAD-S v1.6.0 and PET-OMat-S v1.0.0 (with D3) relaxed 200 random, grown and altered starts, and any that split or came within 4.3 Å of its periodic image was dropped. r²SCAN+rVV10 at 450 eV on a 2×2 k-mesh shifted off Γ began to relax 5 of their low structures, and went on with 3, of which 1 had the full settings. A potential also chose some of the relaxations' steps, but every structure here ends on DFT's own forces (at most 0.06 eV/Å, or 0.08 in the other relaxed methods).", "definitions": "A cluster is heaped if an atom sits on top of others, or stands over 1.2 Å above one and clearly further from the slab, so an upright one counts. Any other is called flat, and can be tilted, puckered or even three-dimensional. Either may be a saddle. One under which a bond of the slab has parted counts apart, as reacted. Reactions, alloying and defects weren't searched for. But for their difference, the energies are of the lower of flat and heaped, and a positive binding is a gain.", "known_errors": "This method missed our own marks against measurements. In r²SCAN+rVV10, dimers' binding on metals had a median error of 47% (0.09 eV; always guessing the measured median gives 34%), too strong in 6 of 14, with the right sign in 10 of 11 changes over 0.1 eV. Lone atoms' binding, nearly all on metals, had a median error of 26% (0.53 eV; always guessing the measured median gives 15%), too strong in 21 of 26, with the right sign in 48 of 62 changes over 0.1 eV. Whether the flat cluster of six is the lower gave the observed wetting in 50 of 59 pairs, and wrongly said 'wets' in 9 and 'does not wet' in 0, while guessing that metals alone are wetted gets 50. No nitride, silica or passivated face was among these. A search of twice the effort from another seed, on 25 random pairs of this sort, ended over 0.1 eV lower for 8 of 129 structures and as much higher for 1 (by at most 1.2 eV, or 11% of that one's binding against free atoms). It found 6 forms that the first hadn't, and missed 3. With a denser mesh (and a metal one layer thicker) or a wider sheet, the binding per atom of 12 clusters of four against free atoms moved by at most 0.09 eV (2%). Heaped less flat moved by at most 0.11 eV (10% of its mean size), but for one case whose new search missed the lowest heap, by 2.0 eV.", "energies_eV": {"binding per atom, against lone adatoms": {"r²SCAN+rVV10": -0.04, "RPBE": -0.04, "PBEsol": -0.03}, "binding of the last atom, against a lone adatom": {"r²SCAN+rVV10": -0.08, "RPBE": -0.08, "PBEsol": -0.07}, "binding per atom, against free atoms": {"r²SCAN+rVV10": 4.77, "RPBE": 3.94, "PBEsol": 4.93}}, "agreement_on_the_sign": {"binding per atom, against lone adatoms": "too close to tell, as a value is within 0.04 eV of zero"}, "forms_not_found": {"heaped": "The potentials' search gave no heaped structure, so DFT tried none."}, "structures_in_r²SCAN+rVV10": {"surface_cell_ang": [[10.84, 0.0], [5.42, 9.39]], "flat": {"shape": "a line", "raised_atoms": 0, "distances_between_neighbours_ang": [3.53], "each_atom's_nearest_in_the_slab_ang": ["Ir 2.60, Ir 2.60, Ir 2.67", "Ir 2.59, Ir 2.59, Ir 2.69"], "heights_over_the_clean_slab's_highest_atom_but_H_ang": [2.15, 2.14], "largest_move_of_a_slab_atom_but_H_ang": 0.13, "bader_charge_e": 1.13, "atoms'_Hirshfeld_moments_muB": [0.0, 0.0], "moment_of_the_cell_muB": 0.0, "work_function_eV": 4.91, "binding_within_the_cluster_lifted_off_and_frozen_eV": 0.89, "binding_of_that_frozen_cluster_to_the_slab_eV": 8.66, "distance_to_its_periodic_image_ang": 8.0, "atoms_from_its_middle_ang": ["Sb 1.53 0.88 0.00", "Sb -1.53 -0.88 0.00"], "nearest_slab_atoms_ang": ["Ir -2.75 0.04 -2.09", "Ir -1.34 -2.40 -2.09", "Ir 2.77 -0.02 -2.09", "Ir 1.37 2.41 -2.09", "Ir 0.02 0.01 -2.02"]}}, "lone_adatom": {"binding_against_the_free_atom_eV": {"r²SCAN+rVV10": 4.82, "RPBE": 3.98, "PBEsol": 4.97}, "in_r²SCAN+rVV10": {"each_atom's_nearest_in_the_slab_ang": ["Ir 2.61, Ir 2.61, Ir 2.61"], "heights_over_the_clean_slab's_highest_atom_but_H_ang": [2.12], "largest_move_of_a_slab_atom_but_H_ang": 0.08, "bader_charge_e": 0.59, "atoms'_Hirshfeld_moments_muB": [0.0], "moment_of_the_cell_muB": 0.0, "work_function_eV": 5.2}}, "free_atom's_unpaired_electrons": {"r²SCAN+rVV10": 3.0, "RPBE": 3.0, "PBEsol": 3.0}, "clean_slab_in_r²SCAN+rVV10": {"work_function_eV": 5.57}, "run_times": ["search for a cluster's structures on the learned potential PET-MAD-S v1.6.0, 2 runs (65 to 66 atoms): 126 to 231 s each on 8 vCPUs (AMD EPYC, Intel Xeon).", "search for a cluster's structures on the learned potential PET-OMat-S v1.0.0, 2 runs (65 to 66 atoms): 54 to 105 s each on 8 vCPUs (Intel Xeon).", "r²SCAN+rVV10 points of a first look at a cluster (first steps chosen on PET-MAD-S v1.6.0, corrected to them), in the DFT code, 4 runs (65 to 66 atoms): 17 to 35 s each on one H100.", "r²SCAN+rVV10 points of a first look at a cluster (first steps chosen on PET-OMat-S v1.0.0, corrected to them), in the DFT code, 5 runs (65 to 66 atoms): 15 to 27 s each on one H100.", "r²SCAN+rVV10 points that relax a cluster, with the search for lower states (first steps chosen on PET-OMat-S v1.0.0, corrected to them), in the DFT code, 2 runs (65 to 66 atoms): 44 to 45 s each on one H100.", "RPBE points that relax a cluster, with the search for lower states (first steps chosen on PET-OMat-S v1.0.0, corrected to them), in the DFT code (66 atoms): 23 s on one H100.", "PBEsol points that relax a cluster, with the search for lower states (first steps chosen on PET-OMat-S v1.0.0, corrected to them), in the DFT code (66 atoms): 26 s on one H100.", "r²SCAN+rVV10 single points of a cluster lifted off its slab, with the search for lower states, in the DFT code (2 atoms): 18 s on one H100.", "r²SCAN+rVV10 relaxation of a bulk metal in the DFT code (1 atoms): 12 s on 8 vCPUs (AMD EPYC).", "r²SCAN+rVV10 relaxation of a clean slab (64 atoms): 576 s on 16 vCPUs (AMD EPYC).", "test of whether clusters break a slab's bonds, on the learned potential PET-MAD-S v1.6.0 (68 atoms): 87 s on 4 vCPUs (Intel Xeon).", "test of whether clusters break a slab's bonds, on the learned potential PET-OMat-S v1.0.0 (68 atoms): 53 s on 4 vCPUs (AMD EPYC).", "r²SCAN+rVV10 points that relax a cluster, with the search for lower states (first steps chosen on PET-MAD-S v1.6.0, corrected to them), in the DFT code (65 atoms): 45 s on one H100.", "RPBE relaxation of a bulk metal in the DFT code (1 atoms): 9 s on 8 vCPUs (AMD EPYC).", "RPBE relaxation of a clean slab, 2 runs (64 atoms): 17 to 222 s each on 16 vCPUs (AMD EPYC).", "RPBE points that relax a cluster, with the search for lower states (first steps chosen on PET-MAD-S v1.6.0, corrected to them), in the DFT code (65 atoms): 24 s on one H100.", "PBEsol relaxation of a bulk metal in the DFT code (1 atoms): 8 s on 8 vCPUs (AMD EPYC).", "PBEsol relaxation of a clean slab, 2 runs (64 atoms): 17 to 204 s each on 16 vCPUs (AMD EPYC).", "PBEsol points that relax a cluster, with the search for lower states (first steps chosen on PET-MAD-S v1.6.0, corrected to them), in the DFT code (65 atoms): 25 s on one H100.", "r²SCAN+rVV10 single point of a clean slab, with the search for lower states, in the DFT code (64 atoms): 574 s on 16 vCPUs (AMD EPYC).", "r²SCAN+rVV10 states of a free atom in the DFT code (1 atoms): 58 s on 8 vCPUs (AMD EPYC).", "RPBE single point of a clean slab, with the search for lower states, in the DFT code (64 atoms): 209 s on 16 vCPUs (AMD EPYC).", "RPBE states of a free atom in the DFT code (1 atoms): 14 s on 8 vCPUs (AMD EPYC).", "PBEsol single point of a clean slab, with the search for lower states, in the DFT code (64 atoms): 223 s on 16 vCPUs (AMD EPYC).", "PBEsol states of a free atom in the DFT code (1 atoms): 12 s on 8 vCPUs (AMD EPYC)."]}